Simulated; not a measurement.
{"subject": "a clean grain boundary", "material": "RhAl (CsCl type)", "boundary": "Σ9 (114)[1-10] symmetric tilt boundary", "method": "Plane-wave PAW DFT in our DFT code, at 0 K, without vibrations or spin–orbit coupling. The cell is a periodic bicrystal of 68 atoms, with two equivalent boundaries about 12 Å apart. r²SCAN relaxed its atoms (to 0.01 eV/Å, from a shaken start in place of the program's test for saddles) and its third vector, with the other two held at r²SCAN's bulk lattice. The boundary's energy is the bicrystal's excess over the perfect crystal, on the same k-points in the plane. The work of separation is the energy to part one boundary into two faces in the same repeat, so it has no plastic work and no larger reconstruction. The faces are as the cut leaves them, and may keep part of the boundary. r²SCAN relaxed the faces on a coarser mesh, and their energy is on the bicrystal's. The values in PBEsol and RPBE are single points on r²SCAN's structures, scaled evenly to each method's own bulk volume. The bicrystal's mesh has 96 k-points, a Gaussian smearing of 0.15 eV is extrapolated to none, and the smooth cutoff's middle is 450 eV in r²SCAN, 450 eV in PBEsol and 450 eV in RPBE. The search for lower electronic states was on for these energies.", "search": "Potentials only proposed the structures. 1,302 trials, many with annealing, varied the grains' slide and the boundary's number of atoms, in repeats of up to 2 coincidence cells, at the crystal's own composition. Most ran on the learned potential NEP89, and the learned potential PET-MAD ranked the best. The first two searches, which were independent, ended on the same energy. r²SCAN relaxed 5 candidates, and this is the lowest that ended soundly, or the simplest within 0.003 J/m² plus 0.7% of it. The cut is the weakest that the potential found among 52 flat and wavy ones, with the two weakest compared in r²SCAN.", "lab_check": "Our energies of conducting compounds' boundaries have no lab check, as we found no usable measurement.", "our_tests": "These are of samples from all our crystals. Of 62 boundaries searched again, about three times as long and from other seeds, 4 fell by 3 to 5% in energy and no other by over 1%. In 30, grains 1.7 times as thick changed the energy by 1.3% on average (at most 6.5%), and the excess volume by 0.03 Å (10% of its mean). Relaxing 13 again, with no symmetry and the program's own tolerances and test for saddles, left 12 within 0.5%, while one grain of the other transformed. On six, VASP's r²SCAN was within 3% of our DFT code's in the work of separation, and in the energy within 4%, or 0.003 J/m² for a twin of 0.02.", "doubts": ["Its work of separation is an upper bound, as a larger repeat or a further search may find a weaker cut."], "geometry": {"relation": "The upper grain is the lower one turned by 180° about the boundary's normal.", "disorientation_deg": 38.9, "lower_grain's_directions": {"x": "[1-10]", "y": "[22-1]"}, "r²SCAN_lattice_constants_A": [2.979, 2.979, 2.979], "in_series": ["symmetric tilt about [1-10], at 38.9° (the tilt angle, which is 0° on (001))", "the misorientation of the (114) twin, on other planes through [1-10], at 0.0° (the plane's inclination to (114))"]}, "boundary_energy_J_m2": {"r²SCAN": 1.403, "PBEsol": 1.36, "RPBE": 1.171}, "work_of_separation_J_m2": {"r²SCAN": 3.68, "PBEsol": 3.92, "RPBE": 3.06}, "agreement": "The methods agree on the sign of the boundary's energy, and span 17% of r²SCAN's value. The methods agree on the sign of the work of separation, and span 23% of r²SCAN's value.", "r²SCAN_form": {"about": "A bond joins unlike atoms within 3.22 Å, so any between like atoms go uncounted. An atom is disturbed if its nearest shells, of twelve or more atoms, lie, as a root mean square, over a tenth of the shortest bond from their places in either grain. A hole's radius is the distance from its middle to the nearest nucleus. Counts are for one boundary.", "excess_volume_A3_per_A2": 0.42, "repeat_in_coincidence_cells": 1, "repeat's_area_A2": 37.6, "the_boundary's_plane_is": "a glide plane", "disturbed_atoms_per_nm2": 42.5, "net_bonds_missing_per_nm2": 10.6, "bonds_cut_in_separation_per_nm2": 31.9, "shortest_distances_A": {"bicrystal": {"Al–Al": 2.7, "Al–Rh": 2.45, "Rh–Rh": 2.77}, "bulk": {"Al–Al": 2.98, "Al–Rh": 2.58, "Rh–Rh": 2.98}}, "roomiest_hole's_radius_A": {"bicrystal": 2.02, "bulk": 1.67}}, "r²SCAN_sites": {"about": "The 8 most disturbed of the boundary's unlike sites, and then the bulk's.", "columns": ["element", "height_over_the_boundary_A", "in_each_repeat", "bonds", "shortest_bond_A", "mean_bond_A", "voronoi_volume_A3", "bader_charge_e"], "rows": [["Rh", 0.7, 2, 7, 2.45, 2.51, 13.2, -2.82], ["Al", 0.66, 2, 7, 2.49, 2.56, 13.6, 2.0], ["Al", 0.98, 2, 8, 2.5, 2.76, 16.1, 1.86], ["Rh", 1.18, 2, 8, 2.56, 2.71, 15.4, -1.49], ["Al", 1.98, 2, 7, 2.52, 2.57, 13.9, 2.07], ["Rh", 2.04, 2, 7, 2.48, 2.56, 13.7, -1.99], ["Rh", 2.68, 2, 8, 2.49, 2.6, 13.6, -2.2], ["Al", 2.6, 2, 8, 2.45, 2.58, 13.5, 2.11], ["Rh", "bulk", null, 8, 2.58, 2.58, 13.2, -2.15], ["Al", "bulk", null, 8, 2.58, 2.58, 13.2, 2.15]]}, "r²SCAN_other_forms": [{"repeat_in_coincidence_cells": 2, "boundary_energy_J_m2": 1.439, "excess_volume_A3_per_A2": 0.42}], "r²SCAN_structure": {"about": "The relaxed bicrystal, in Cartesian Å. One boundary lies at z = 12.35, and the other at about 0.", "cell": [[4.212, 0.0, 0.0], [0.0, 8.936, 0.0], [0.0, 0.0, 24.701]], "atoms": ["Al 0.00 8.78 0.66", "Rh 2.11 4.26 0.70", "Al 2.11 1.78 0.98", "Rh 0.00 6.28 1.18", "Al 0.00 3.73 1.98", "Rh 2.11 8.26 2.04", "Al 2.11 5.80 2.60", "Rh 0.00 1.30 2.68", "Al 0.00 7.71 3.34", "Rh 2.11 3.24 3.38", "Al 2.11 0.77 4.05", "Rh 0.00 5.24 4.06", "Al 0.00 2.75 4.77", "Rh 2.11 7.21 4.79", "Al 2.11 4.72 5.45", "Rh 0.00 0.25 5.49", "Al 0.00 6.70 6.18", "Rh 2.11 2.23 6.18", "Rh 0.00 4.22 6.86", "Al 2.11 8.68 6.90", "Rh 2.11 6.19 7.56", "Al 0.00 1.72 7.58", "Rh 0.00 8.16 8.29", "Al 2.11 3.70 8.30", "Rh 2.11 1.23 8.97", "Al 0.00 5.69 9.01", "Rh 0.00 3.17 9.67", "Al 2.11 7.60 9.75", "Rh 2.11 5.14 10.31", "Al 0.00 0.74 10.37", "Rh 0.00 7.13 11.17", "Al 2.11 2.68 11.37", "Rh 2.11 0.20 11.65", "Al 0.00 4.63 11.70", "Al 0.00 0.16 13.01", "Rh 2.11 4.67 13.05", "Al 2.11 7.15 13.33", "Rh 0.00 2.66 13.53", "Al 0.00 5.21 14.33", "Rh 2.11 0.68 14.39", "Al 2.11 3.13 14.95", "Rh 0.00 7.64 15.03", "Al 0.00 1.23 15.69", "Rh 2.11 5.70 15.73", "Al 2.11 8.17 16.40", "Rh 0.00 3.69 16.41", "Al 0.00 6.19 17.12", "Rh 2.11 1.73 17.14", "Al 2.11 4.21 17.80", "Rh 0.00 8.69 17.84", "Al 0.00 2.23 18.53", "Rh 2.11 6.70 18.53", "Rh 0.00 4.72 19.21", "Al 2.11 0.25 19.25", "Rh 2.11 2.74 19.91", "Al 0.00 7.21 19.93", "Rh 0.00 0.77 20.64", "Al 2.11 5.24 20.65", "Rh 2.11 7.71 21.32", "Al 0.00 3.24 21.36", "Rh 0.00 5.77 22.02", "Al 2.11 1.34 22.10", "Rh 2.11 3.79 22.66", "Al 0.00 8.20 22.72", "Rh 0.00 1.81 23.52", "Al 2.11 6.25 23.72", "Rh 2.11 8.73 24.00", "Al 0.00 4.31 24.05"]}, "run_times": ["search for the boundary's low forms, on the learned potential NEP89 (in LAMMPS) and the learned potential PET-MAD, 2 runs: 528 to 805 s each on 16 vCPUs (AMD EPYC).", "r²SCAN relaxation of the bulk, in our DFT code (2 atoms): 17 s on 16 vCPUs (AMD EPYC).", "r²SCAN relaxation of one form of the boundary, with single points of it and of the perfect crystal, in our DFT code, 4 runs (68 to 72 atoms): 142 to 194 s each on 16 vCPUs (AMD EPYC, Intel Xeon).", "r²SCAN relaxation of one form of the boundary, with single points of it and of the perfect crystal, in our DFT code (144 atoms): 241 s on 32 vCPUs (AMD EPYC).", "r²SCAN single points of the bicrystal and the perfect crystal, in our DFT code (68 atoms): 313 s on 16 vCPUs (AMD EPYC).", "search for the weakest cut, on the learned potential PET-MAD (68 atoms): 98 s on 16 vCPUs (AMD EPYC).", "r²SCAN relaxation and single point of the cleaved cell, in our DFT code, 2 runs (68 atoms): 477 to 554 s each on 16 vCPUs (AMD EPYC).", "PBEsol relaxation of the bulk, in our DFT code (2 atoms): 13 s on 16 vCPUs (AMD EPYC).", "PBEsol single points of the bicrystal and the perfect crystal, in our DFT code (68 atoms): 159 s on 16 vCPUs (AMD EPYC).", "PBEsol single point of the cleaved cell, in our DFT code (68 atoms): 178 s on 16 vCPUs (AMD EPYC).", "RPBE relaxation of the bulk, in our DFT code (2 atoms): 14 s on 16 vCPUs (AMD EPYC).", "RPBE single points of the bicrystal and the perfect crystal, in our DFT code (68 atoms): 145 s on 16 vCPUs (AMD EPYC).", "RPBE single point of the cleaved cell, in our DFT code (68 atoms): 227 s on 16 vCPUs (AMD EPYC).", "r²SCAN single points of the bicrystal and the perfect crystal, in our DFT code (144 atoms): 593 s on 32 vCPUs (AMD EPYC)."]}